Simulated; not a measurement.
{"property": "local vibrational modes of a defect", "host": "polar orthorhombic HfO₂", "formula": "HfO2", "defect": "C on a site of O paired with Sc on a site of Hf", "symbol": "C_O–Sc_Hf", "charge": "-1", "space_group_of_the_host": "Pca2_1", "series": ["Local modes of C on a site of O paired with another defect, in polar orthorhombic HfO₂", "Local modes of C_O–Sc_Hf in polar orthorhombic HfO₂, by charge", "Local modes of C_O–Sc_Hf(-1) across hosts"], "method": "Every value is calculated by DFT, and not measured, in the plane-wave PAW program VASP 6.6.1, and is in the meta-GGA r²SCAN unless it's under another method's name. The cell has 96 sites, on the lattice of r²SCAN in our DFT code, with one mean-value k-point, a cutoff of 500 eV and the PAW files C_GW_new, Hf_sv_GW, O_GW_new and Sc_sv_GW. Its charge has a uniform background, and its forces no correction for that. Each run began with a rough one in PBEsol, from neutral atoms, whose mismatch in charge can set off a BRMIX warning there. The form and spin that it starts from were the lowest at this charge in HSE06, in a search of many sites, shapes and spins in our DFT code, on an earlier build, in which this charge is stable for some Fermi levels. That leaves out states whose carrier spreads into the host's bands. Such a search misses a lower form in about 4% of cases. r²SCAN relaxed that start, and moved the light atom (C#1) by ±0.02 Å along three axes. The other force constants began as the perfect supercell's in r²SCAN, with guessed springs for new bonds. Those that a local mode needs were then calculated, by further moves along it, until at least 95% of it lay along calculated moves. That analysis is by our own code. To compare methods, the screened hybrid HSE06 and the GGAs PBEsol and RPBE were each set to relax the defect in that cell, and to move it there along the highest of those modes, up to three (only the highest of a degenerate set), allowing for a small change in their shape. All keep that one lattice. Each method's own would change its values. There is no dispersion term, spin–orbit coupling, temperature or zero-point expansion of the lattice.", "lab_check": "For modes of heavier atoms, r²SCAN passed a check against 45 measured lines in semiconductors, with none in an oxide. It found no mode for one. Its harmonic values of the rest were 2.0% off on average and 9% at worst, and its changes between defects in one host were 8% off, with the right sign in 269 of the 270 that were over 3%. HSE06 was about 2% off, and PBEsol and RPBE 3 to 4% too low. Over both H and heavier atoms, 45 isotope shifts were 4.6% off. Most of the measured lines were read in abstracts, reviews and tables, and no mode in a gap of the host's bands was among them.", "known_error": "In 95 defects in oxides, nitrides and other crystals with wide gaps, a cell of about twice this size changed local modes by 0.5% on average and 2.6% at most, but for one that relaxed otherwise. A 2×2×2 k-mesh changed those of about 120 defects by 0.2% on average and 3% at most. Harder PAW files at 950 eV changed 115 defects' modes by 0.5% on average and 7% at most. Moving every atom changed three defects' by at most 0.2%. A mode near a band's edge can count as local in one cell and not in another, and one can be missed if it's weakly localised, above all in a gap, or if it lies mostly on a displaced neighbour. Under 1,000 cm⁻¹ HSE06's values, which come from its forces, are now and then rough. ", "definitions": "A local mode here lies outside the perfect crystal's phonon bands (over 1% above their top, or in a gap and 2.5% clear of them), and has at least 30% of its kinetic energy on the light atoms and their neighbours. The defect's other atoms may have modes of their own, which are given apart, and only where they were calculated and lie over 2% above the bands. The point group is that of the atoms within about 3 Å of the defect, to 0.05 Å. Modes that it makes degenerate are given as one, at their mean, since the cell's shape and its k-points can split them, and can lower the point group too. Wavenumbers are harmonic unless they're called anharmonic, and are for each element's commonest isotope. Whether a mode shows in infrared absorption or Raman scattering isn't calculated. A light atom's force constants and own wavenumbers are with every other atom held, along its three principal axes, and aren't lines of a spectrum. Its quartiles are those of the wavenumbers among which its kinetic energy along that axis is shared once all atoms move. Inside the host's bands these are rough, since they rest mostly on the perfect crystal's force constants, and are no sharp lines. A small v is a vacancy.", "notes": ["In the search this charge was not stable in r²SCAN, so it may not occur in equilibrium.", "In the search r²SCAN preferred a somewhat different structure, so in r²SCAN this one may be metastable."], "structure_in_r²SCAN": {"shape": "One Sc lies on a 7-fold site of Hf, with 6 O at 2.05 to 2.30 Å and 1 C at 2.18 Å. One C lies 0.62 Å from a 3-fold site of O, with 1 O at 1.55 Å, 3 Hf at 2.16 to 2.62 Å and 1 Sc at 2.18 Å. Those two atoms are 2.18 Å apart. Of the host's other atoms, these have drawn apart: Hf–O from 2.14 to 2.81 Å.", "point_group": "C1", "atoms_Å": {"C#1": "0.000 0.000 0.000", "O#2": "-1.510 0.326 0.113", "Hf#3": "1.362 1.432 0.864", "Sc#4": "-1.233 -1.528 0.941", "Hf#5": "0.883 -1.211 -1.586", "Hf#6": "-1.452 1.387 -1.682"}, "largest_force_left_eV/Å": 0.007}, "electrons_in_r²SCAN": {"net_spin_μB": 0, "least_gap_within_one_spin_at_the_k_point_eV": 2.84, "energies_of_other_net_spins_above_it_unrelaxed_eV": {"2 μB": 2.47}}, "top_of_the_host's_phonon_bands_in_r²SCAN": "786 cm⁻¹, from the force constants of a perfect cell of 144 sites. Those lack the long-range field of the longest longitudinal optical waves, which may lie higher, or in a gap. Without that field a gap among the optical bands can also close, and a mode in it then isn't listed.", "local_modes": [{"r²SCAN_wavenumber_cm⁻¹": 802, "degeneracy": 1, "lies": "2% above the host's phonon bands, but so near them that the longest longitudinal optical waves, which the cell lacks, may reach it", "shares_of_its_kinetic_energy": {"C#1": 0.58, "O#2": 0.13}, "moves_for_a_longest_of_1": {"C#1": "0.91 0.41 -0.03", "O#2": "-0.37 0.19 -0.03", "Sc#4": "-0.02 -0.08 0.03"}, "changes_of_bonds_with_those_moves": {"C#1–O#2": 1.2, "C#1–Hf#3": -0.86, "C#1–Sc#4": 0.9, "C#1–Hf#5": -0.17, "C#1–Hf#6": 0.26}, "isotopes_in_r²SCAN": [{"change": "¹³C in place of ¹²C at C#1", "no_value": "It then mixes with other modes, or no longer counts as local."}, {"change": "¹⁸O in place of ¹⁶O at O#2", "wavenumber_cm⁻¹": 797, "shift_cm⁻¹": -5.2}], "by_method_cm⁻¹": {"r²SCAN": 802, "HSE06": 852, "PBEsol": 822, "RPBE": 795, "r²SCAN on a shifted 2×2×2 k-mesh": 804}, "methods'_range_as_%_of_their_mean": 6.9}], "light_atoms_in_r²SCAN": [{"atom": "C#1", "neighbours_Å": {"O#2": 1.549, "Hf#3": 2.157, "Sc#4": 2.177, "Hf#5": 2.183, "Hf#6": 2.62}, "principal_axes": [{"axis": "0.82 0.56 0.04", "force_constant_eV/Å²": 23.2, "own_wavenumber_cm⁻¹": 724, "quartiles_cm⁻¹": [690, 800, 800]}, {"axis": "-0.48 0.65 0.59", "force_constant_eV/Å²": 17.8, "own_wavenumber_cm⁻¹": 635, "quartiles_cm⁻¹": [550, 690, 730]}, {"axis": "0.31 -0.51 0.80", "force_constant_eV/Å²": 10.2, "own_wavenumber_cm⁻¹": 480, "quartiles_cm⁻¹": [340, 480, 550]}]}], "bonds_by_method_Å": {"C#1–O#2": {"r²SCAN": 1.549, "HSE06": 1.52, "PBEsol": 1.517, "RPBE": 1.554, "r²SCAN on a shifted 2×2×2 k-mesh": 1.548}}, "host_crystal": {"primitive_cell_Å": ["0.0000 5.0301 0.0000", "0.0000 0.0000 5.0588", "5.2461 0.0000 0.0000"], "supercell_matrices": {"96 sites": [[0, 0, 2], [1, 2, 0], [-2, 0, 1]]}}, "run_times": ["r²SCAN relaxation, force constants and local modes, in VASP, in the small cell (96 atoms): 7,159 s on 16 vCPUs (AMD EPYC).", "HSE06 relaxation and displacements, in VASP, in the small cell (96 atoms): 7,836 s on 32 vCPUs (AMD EPYC).", "PBEsol relaxation and displacements, in VASP, in the small cell (96 atoms): 964 s on 16 vCPUs (AMD EPYC).", "RPBE relaxation and displacements, in VASP, in the small cell (96 atoms): 1,925 s on 16 vCPUs (AMD EPYC).", "r²SCAN relaxation and displacements, in VASP, in the small cell, on a 2×2×2 k-mesh (96 atoms): 1,859 s on 32 vCPUs (AMD EPYC).", "r²SCAN single point at another spin, in VASP, in the small cell (96 atoms): 309 s on 32 vCPUs (AMD EPYC)."]}